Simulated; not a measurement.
{"formula": "Pa8TiS17", "space_group": "C2/m", "property": "Bader charges", "method": {"name": "r²SCAN, with Bader's analysis of the density", "program": "our DFT code", "known_error": "In our tests on over 100 crystals, our DFT code's and VASP's mean charges of an element differed by 0.01 e in the median, and by about 0.3 e at most, in perchlorates, where our DFT code's match a calculation with all the electrons."}, "notes": ["Sites are numbered by element in the order of the structure's list, and are given only where an element's atoms differ by 0.05 e or more.", "A Bader charge is not an oxidation state: in a salt it's usually smaller, and in an alloy it also counts how the atoms share the space.", "Our own script averages the atoms' charges, and gives any maximum of the density on a bond between two like atoms of a non-metal or metalloid to those atoms.", "Electrons between the atoms, as in an electride, count as an atom's unless the density has a maximum there.", "The values leave out spin–orbit coupling.", "The remaining notes are on the crystal's structure and ground state.", "Few compounds of Pa have been made, so a missing competing phase is likelier than usual.", "A partly filled 5f shell has several states in r²SCAN, and a calculation can end in one that is up to 0.1 eV per atom above the lowest, with another gap and another ranking of the magnetic orders.", "r²SCAN puts the filled 5f levels of protactinium too high and the empty ones too low, which can close a gap, and then makes its magnetic order unreliable.", "Without a U, r²SCAN can turn an insulating sulfide or selenide with moments into a metal, as r²SCAN did GaV₄S₈ in our tests, though most such metals had no gap in HSE06 either.", "r²SCAN can give a metal moments that are too large, or that the real one lacks, and can choose the wrong order."], "caution": "The crystal's structure or ground state is in some doubt; see the notes after the results.", "structure": {"cell": {"a": 13.366, "b": 8.499, "c": 10.469, "beta": 100.99}, "sites": [["Pa", "4i", 0.2031, 0, 0.459], ["Pa", "4i", 0.316, 0, 0.9827], ["Pa", "8j", 0.0588, 0.2419, 0.702], ["Ti", "2a", 0, 0, 0], ["S", "2c", 0, 0, 0.5], ["S", "4i", 0.0605, 0, 0.2301], ["S", "4i", 0.212, 0, 0.7244], ["S", "4i", 0.3028, 0, 0.2472], ["S", "4i", 0.4817, 0, 0.8329], ["S", "8j", 0.1277, 0.3045, 0.466], ["S", "8j", 0.1325, 0.1918, 0.9712]], "relaxed_in": "r²SCAN", "starting_structure": "a guess, made by putting other elements into another crystal's structure, and relaxing or resizing it with learned potentials"}, "values": {"mean_charges_e": {"Pa": 2.22, "Ti": 1.69, "S": -1.14}, "charges_of_unlike_sites_e": {"Pa1": 2.23, "Pa2": 2.26, "Pa3": 2.2}, "mean_basin_volumes_Å3": {"Pa": 19.3, "Ti": 9.5, "S": 24.7}}, "ground_state": {"method": "r²SCAN", "program": "our DFT code", "energy_above_hull_meV_per_atom": 0, "magnetic_order": "ferromagnetic"}, "notes_on_the_results": {"notes": ["The remaining notes are on the crystal's structure and ground state.", "The ground state's moments on protactinium are the spins alone, without the orbital moments that spin–orbit coupling brings. The real moments on protactinium, and their order, may be quite different, or they may vanish.", "Spin–orbit coupling takes the ground state's density of states at the Fermi level from 0.33 to 0.65 per eV per atom. So large a change may come from a sharp peak, and is then unreliable."]}, "run_times": {"this_property": ["Our DFT code, r²SCAN single point with Bader charges (26 atoms, 180 k-points, spin-polarised): 2.9 min on 16 vCPUs (AMD EPYC)."]}}